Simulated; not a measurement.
{"formula": "Ca2SiS8O28", "space_group": "P2_1/c", "property": "effective masses", "method": {"name": "r²SCAN without spin–orbit coupling or phonons, as the bare bands' conductivity masses, averaged over each edge's carriers at 300 K", "program": "The DFT code and BoltzTraP2 26.3.1", "known_error": "We have no test on bands as narrow as its holes', whose masses depend strongly on the functional, and whose real carriers often hop as small polarons, while in our tests the electrons' masses of 12 semiconductors were 8% off HSE06's."}, "notes": ["A carrier's mass is the harmonic mean over directions.", "The distance to the next band is the least at one k-point, among the states within 0.1 eV of the edge.", "Values are capped at 50 mₑ. A heavier mass is only rough, and the interpolation's noise can make it far too light.", "The remaining notes are on the crystal's structure and ground state.", "The gap in r²SCAN is typically 20 to 30% too narrow, by our tests."], "structure": {"cell": {"a": 6.843, "b": 12.55, "c": 13.236, "beta": 114.05}, "sites": [["Ca", "4e", 0.3667, 0.1294, 0.6597], ["Si", "2a", 0, 0, 0], ["S", "4e", 0.1382, 0.7195, 0.5968], ["S", "4e", 0.1766, 0.525, 0.8938], ["S", "4e", 0.2584, 0.0902, 0.2254], ["S", "4e", 0.2799, 0.1522, 0.94], ["O", "4e", 0.0495, 0.0452, 0.6579], ["O", "4e", 0.0415, 0.189, 0.8561], ["O", "4e", 0.0633, 0.6903, 0.0268], ["O", "4e", 0.0762, 0.0258, 0.1421], ["O", "4e", 0.142, 0.6221, 0.531], ["O", "4e", 0.1998, 0.0899, 0.3277], ["O", "4e", 0.2358, 0.0606, 1.0021], ["O", "4e", 0.2592, 0.0143, 0.5051], ["O", "4e", 0.2421, 0.1998, 0.1929], ["O", "4e", 0.3071, 0.6019, 0.8695], ["O", "4e", 0.3289, 0.7281, 0.6953], ["O", "4e", 0.3731, 0.1167, 0.8678], ["O", "4e", 0.3798, 0.2376, 0.0146], ["O", "4e", 0.4593, 0.0376, 0.2515]], "relaxed_in": "r²SCAN", "starting_structure": "a guess, made by putting other elements into another crystal's structure, and relaxing or resizing it with learned potentials"}, "values": {"electron_mass_mₑ": 0.78, "electron_masses_by_direction_mₑ": {"at 22° from a": 0.75, "along b": 0.79, "at 15° from [101]": 0.81}, "electron_density_of_states_mass_mₑ": 0.76, "effective_density_of_conduction_states_at_300_K_per_cm3": 1.7e+19, "conduction_bottom_at": "Γ", "distance_to_the_next_conduction_band_eV": 0.39, "hole_mass_mₑ": 9.8, "hole_masses_by_direction_mₑ": {"along a": 3.3, "normal to the ab plane": "over 50", "along b": "over 50"}, "hole_density_of_states_mass_mₑ": 11, "effective_density_of_valence_states_at_300_K_per_cm3": 9.6e+20, "valence_top_at": "Γ", "distance_to_the_next_valence_band_eV": 0.0}, "ground_state": {"method": "r²SCAN", "program": "dft", "energy_above_hull_meV_per_atom": 0, "magnetic_order": "none"}, "notes_on_the_results": {"notes": ["Holes, whose edge lies at Γ: 3.26 mₑ along a, 1600 normal to the ab plane and 1800 along b, with a harmonic mean of 9.75. Their density-of-states mass, with all bands and valleys, is 11.4 mₑ. At the edge's own wavevector, the next band lies 0.01 eV lower. Among the states within 0.1 eV of the edge, that vertical distance falls to zero."]}, "run_times": {"this_property": ["r²SCAN single point with band energies, 6 runs (78 atoms, 12 k-points): from 27 s (bands at 24 k-points) to 5.5 min (bands at 320 k-points) on 16 vCPUs, summing to 13 min.", "BoltzTraP2, band interpolation and Boltzmann transport (78 atoms, 6 bands, 433 irreducible k-points): 7 s on 4 vCPUs (Intel Xeon).", "Together these used 3.3 vCPU-hours."]}}